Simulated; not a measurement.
{"material": "P6/mmm TaB₂(10-11) on F-43m GaP(110)", "family": "metals on semiconductors and insulators", "design": {"substrate": "GaP", "film": "TaB2", "fit": 1}, "method": "One abrupt interface between two stoichiometric slabs in vacuum, at 0 K, with the film strained to the substrate. Each crystal was relaxed beforehand in r²SCAN+rVV10 in VASP. The learned potential PET-MAD ranked its faces and endings, and with D3 chose the arrangement, and but for a ferromagnet set the film's thinning and inner displacements and each slab's far face, which DFT holds as they are. r²SCAN+rVV10 in our DFT code (PAW, 480 eV, dipole correction) relaxed up to 6 Å on each side of the interface, and the same atoms of each slab alone, for up to three pairs of endings. The values are those of the pair with the highest work of separation less what its two cuts cost in the potential. Band edges are those of the unstrained bulk crystals in HSE06, plus any spin–orbit shift from r²SCAN in VASP, lined up by the atoms' potentials in each slab's middle, and followed to the interface along any field there.", "check_against_measurements": {"summary": "The barriers were compared with published measurements on 249 pairs, whatever face was measured and with a pair's two barriers related by its measured gap, and were 0.45 eV off for electrons and 0.53 for holes (root mean square), with the largest misses on wide gaps. Their differences between two substrates under one metal beat predicting none, though for electrons only narrowly without the gaps of over 5 eV, but those between two metals on one substrate didn't: they were 0.44 eV off against 0.38, though 70% of those measured at 0.2 eV or more had the right sign. The works were compared with those of 62 pairs, mostly from liquid drops on ceramics or glass and then raised by 28% (the median by which the solid metals' calculated surface energies exceed their liquids' measured surface tensions), and were 0.76 J/m² too high on average, most of all on nitrides, SiC and diamond, and their differences were worse than predicting none (1.04 against 0.54 J/m²). The dipole is unchecked. Where two metals' barriers were calculated to differ by 0.65 eV or more, the measured difference was typically a third of that, so a ranking of metals is the calculation's, and may not hold in real contacts. The 25 electron barriers that were calculated at 0.6 eV or less, with 1.5 eV or more for holes, were 0.5 eV too low on average. About a fifth of the library was added after this comparison: most of its magnets, ordered alloys and semimetals, every crystal of over 24 atoms, and those with Pr, Nd or a noble gas. Eleven electron barriers with those metals, seven of them Cr's, were then 0.77 eV off, or 0.43 without Cr on BN, which was 2.2 eV too low. Three more were stopped unfinished.", "properties": {"electron barrier": {"bar": "missed, with an error in a change of substrate of 0.63 eV, against a bar of 0.40 and 1.31 for predicting no change", "least_change_taken_as_resolved": "0.65 eV"}, "hole barrier": {"bar": "missed, with an error in a change of substrate of 0.80 eV, against a bar of 0.40 and 1.71 for predicting no change", "least_change_taken_as_resolved": "0.8 eV"}}, "failed": {"a barrier's change between two metals on one substrate": "an error of 0.44 eV, against a bar of 0.40 and 0.38 for predicting no change", "work of separation": "an error in a change of 1.04 J/m², against a bar of 0.45 and 0.54 for predicting no change"}}, "known_limit": "Against measurements of liquid metals on crystals with a gap, this method's works of separation did worse than predicting no change. They are those of ideal, clean faces, and can be many times the measured ones, above all on diamond, SiC and nitrides. Our DFT code often warns that a k-mesh, which is shifted off Γ, lacks the crystal's symmetry. For 107 bulk crystals with that warning, the HSE06 gaps were within 0.1 eV of VASP's. Its effect on the slabs is untested.", "warnings": ["Nothing tests whether the two crystals would react, or whether this interface could be grown. Other faces, endings or oxygen contents can give very different values."], "substrate": {"formula": "GaP", "space_group": "F-43m", "lattice_lengths_A": [5.434, 5.434, 5.434], "face": "(110)", "cells_in_the_ending": 1, "outer_planes_before_relaxing": "GaP, GaP at 1.9 Å", "hse06_gap_eV": 2.21, "spin_orbit_coupling_included": true, "bare_ionisation_energy_eV": 5.75, "bare_electron_affinity_eV": 3.53}, "film": {"formula": "TaB2", "space_group": "P6/mmm", "lattice_lengths_A": [3.082, 3.082, 3.31], "face": "(10-11)", "cells_in_the_ending": 1, "outer_planes_before_relaxing": "B, Ta at 0.3 Å, B at 0.7 Å, B at 2.1 Å", "bare_work_function_eV": 4.55}, "fit": "6 cells of TaB₂(10-11) on 4 of GaP(110), with [11-2-3] along [1-1-1], in 83.5 Å² and 188 atoms; the film is strained by +4.3% and +1.8% in the plane and −0.7% along its normal", "values": {"electron_barrier_eV": 1.01, "hole_barrier_eV": 1.21, "work_of_separation_J_per_m2": 1.44, "shortest_distance_across_A": 1.95, "interface_dipole_eV": 0.01}, "standard_errors": {}, "definitions": {"electron_barrier_eV": "The substrate's conduction edge less the Fermi level.", "hole_barrier_eV": "The Fermi level less the substrate's valence edge.", "work_of_separation_J_per_m2": "The energy to part the interface into two relaxed slabs, with the film still strained.", "shortest_distance_across_A": "The shortest distance between an atom of the substrate and one of the film.", "interface_dipole_eV": "How far joining raises the film's levels against the substrate's, from where a common vacuum level puts them."}, "search": ["the learned potential PET-MAD, with D3's dispersion, relaxed 32 placings, and has a work of separation of 1.66 J/m² for this one", "GaP ends, before relaxing and in one cell of its face, in GaP, GaP at 1.9 Å", "TaB₂ ends, before relaxing and in one cell of its face, in B, Ta at 0.3 Å, B at 0.7 Å, B at 2.1 Å"], "other_endings": [], "bonding": "shortest distance across 1.95 Å (B–P, the film's atom first); contacts within 1.17 times their covalent radii and 0.7 Å of both atoms' shortest: B–P 2.4 per nm² at 1.95–2.03 Å, B–Ga 3.6 per nm² at 2.15–2.30 Å, Ta–P 4.8 per nm² at 2.60–2.73 Å, Ta–Ga 3.6 per nm² at 2.79–2.87 Å", "structure": {"cell_A": [[7.685, 5.434, 0.0], [-7.685, 5.434, 0.0], [0.0, 0.0, 44.8]], "symbols": "Ga P Ga P Ga P Ga P Ga P Ga P Ga P Ga P Ga P Ga P Ga P Ga P Ga P Ga P Ga P Ga P Ga P Ga P Ga P Ga P Ga P Ga P Ga P Ga P Ga P Ga P Ga P Ga P Ga P Ga P Ga P Ga P Ga P Ga P Ga P Ga P Ga P Ga P Ga P Ga P B Ta B B Ta B B Ta B B Ta B B Ta B B Ta B B Ta B B Ta B B Ta B B Ta B B Ta B B Ta B B Ta B B Ta B B Ta B B Ta B B Ta B B Ta B B Ta B B Ta B B Ta B B Ta B B Ta B B Ta B B Ta B B Ta B B Ta B B Ta B B Ta B B Ta B B Ta B B Ta B B Ta B B Ta B B Ta B B Ta B", "substrate_atoms": 80, "positions_from_the_learned_potential_A": [[-1.93, 7.77, 7.85], [-3.85, 6.64, 7.25], [-3.84, 5.44, 9.3], [5.76, 4.08, 9.39], [-1.92, 8.14, 11.32], [-3.84, 6.77, 11.28], [-3.84, 5.43, 13.22], [-1.92, 9.51, 13.22], [-1.92, 8.15, 15.14], [-3.84, 6.79, 15.14], [-3.84, 5.43, 17.06], [-1.92, 9.51, 17.06], [-1.92, 8.15, 18.98], [-3.84, 6.79, 18.98], [-3.86, 5.45, 20.9], [5.79, 4.13, 20.84], [-1.95, 8.12, 22.63], [-3.93, 6.89, 22.79], [-3.83, 5.61, 24.73], [-1.77, 9.18, 24.63], [1.92, 2.34, 7.85], [-0.01, 1.2, 7.25], [-0.0, 0.0, 9.3], [1.92, 4.08, 9.39], [1.92, 2.7, 11.32], [-0.0, 1.34, 11.28], [0.0, 0.0, 13.22], [1.92, 4.08, 13.22], [1.92, 2.72, 15.14], [-0.0, 1.36, 15.14], [0.0, 0.0, 17.06], [1.92, 4.08, 17.06], [1.92, 2.72, 18.98], [-0.0, 1.36, 18.98], [0.04, 0.05, 20.94], [1.91, 4.06, 20.94], [1.88, 2.86, 22.97], [0.03, 1.37, 22.96], [0.13, 10.6, 24.67], [1.78, 4.4, 24.97], [1.92, 7.77, 7.85], [-0.01, 6.64, 7.25], [-0.0, 5.44, 9.3], [-5.77, 4.08, 9.39], [1.92, 8.14, 11.32], [-0.0, 6.77, 11.28], [0.0, 5.43, 13.22], [1.92, 9.51, 13.22], [1.92, 8.15, 15.14], [-0.0, 6.79, 15.14], [0.0, 5.43, 17.06], [1.92, 9.51, 17.06], [1.92, 8.15, 18.98], [-0.0, 6.79, 18.98], [0.01, 5.4, 20.85], [-5.76, 4.07, 20.92], [1.98, 8.05, 22.75], [-0.03, 6.82, 22.7], [-0.32, 5.65, 24.66], [2.16, 9.3, 24.76], [-1.93, 2.34, 7.85], [3.84, 6.64, 7.25], [3.84, 5.44, 9.3], [-1.92, 4.08, 9.39], [-1.92, 2.7, 11.32], [3.84, 6.77, 11.28], [3.84, 5.43, 13.22], [-1.92, 4.08, 13.22], [-1.92, 2.72, 15.14], [3.84, 6.79, 15.14], [3.84, 5.43, 17.06], [-1.92, 4.08, 17.06], [-1.92, 2.72, 18.98], [3.84, 6.79, 18.98], [3.84, 5.4, 20.86], [-1.93, 4.08, 20.89], [-1.95, 2.69, 22.77], [3.88, 6.7, 22.8], [4.47, 5.58, 24.74], [-2.06, 4.09, 24.62], [-1.82, 5.07, 37.55], [-4.17, 4.47, 37.16], [-2.72, 6.53, 37.22], [-2.05, 7.48, 35.55], [-1.86, 5.03, 35.18], [-0.41, 7.07, 34.86], [-3.57, 5.32, 33.49], [-2.12, 7.37, 33.15], [-1.96, 4.89, 32.8], [-1.28, 5.84, 31.43], [-3.68, 5.16, 31.08], [-2.24, 7.21, 30.74], [-2.83, 3.65, 29.37], [-1.37, 5.69, 29.05], [-3.76, 5.02, 28.65], [-3.06, 5.97, 27.18], [-2.84, 3.51, 27.02], [-1.4, 5.59, 26.73], [2.02, 7.79, 37.55], [-0.33, 7.19, 37.16], [1.12, 9.24, 37.22], [-5.89, 4.76, 35.55], [1.98, 7.74, 35.18], [-4.26, 4.35, 34.86], [0.27, 8.04, 33.49], [-5.96, 4.66, 33.15], [1.89, 7.6, 32.8], [2.56, 8.56, 31.43], [0.16, 7.88, 31.09], [-6.07, 4.49, 30.74], [1.01, 6.37, 29.37], [2.46, 8.43, 28.99], [0.06, 7.77, 28.69], [0.66, 8.68, 27.23], [0.89, 6.23, 27.07], [2.23, 8.25, 26.48], [-4.39, 6.88, 37.55], [0.95, 0.85, 37.16], [2.41, 2.9, 37.22], [3.08, 3.85, 35.55], [-4.42, 6.84, 35.18], [4.71, 3.45, 34.86], [1.55, 1.7, 33.49], [3.01, 3.75, 33.15], [-4.52, 6.7, 32.8], [-3.84, 7.65, 31.43], [1.44, 1.52, 31.08], [2.89, 3.59, 30.73], [-5.39, 5.44, 29.36], [-3.95, 7.47, 29.01], [1.36, 1.41, 28.69], [2.01, 2.28, 27.18], [-5.51, 5.32, 27.03], [-4.05, 7.33, 26.61], [-0.54, 9.6, 37.55], [4.8, 3.57, 37.16], [6.25, 5.62, 37.22], [-0.77, 1.14, 35.55], [-0.58, 9.55, 35.18], [0.87, 0.73, 34.86], [5.4, 4.42, 33.49], [-0.84, 1.03, 33.15], [-0.68, 9.41, 32.8], [-0.0, 10.37, 31.43], [5.28, 4.26, 31.09], [-0.96, 0.87, 30.74], [-1.56, 8.17, 29.37], [-0.1, 10.23, 29.08], [5.18, 4.12, 28.7], [5.84, 5.09, 27.32], [-1.7, 8.07, 26.99], [-0.24, 10.12, 26.79], [0.74, 3.26, 37.55], [-1.61, 2.66, 37.16], [-0.16, 4.71, 37.22], [0.52, 5.66, 35.55], [0.7, 3.21, 35.18], [2.15, 5.26, 34.86], [-1.01, 3.51, 33.49], [0.44, 5.56, 33.15], [0.6, 3.07, 32.8], [1.28, 4.03, 31.43], [-1.12, 3.35, 31.09], [0.34, 5.4, 30.74], [-0.27, 1.83, 29.37], [1.2, 3.87, 29.0], [-1.19, 3.22, 28.69], [-0.52, 4.13, 27.26], [-0.38, 1.65, 27.08], [1.03, 3.59, 26.56], [4.58, 5.98, 37.55], [2.23, 5.38, 37.16], [3.69, 7.43, 37.22], [-3.33, 2.95, 35.55], [4.55, 5.93, 35.18], [-1.69, 2.54, 34.86], [2.83, 6.23, 33.49], [-3.4, 2.85, 33.15], [4.45, 5.79, 32.8], [5.12, 6.74, 31.43], [2.73, 6.07, 31.08], [-3.52, 2.69, 30.74], [3.56, 4.56, 29.36], [4.99, 6.61, 29.02], [2.63, 5.96, 28.65], [3.27, 6.93, 27.15], [3.44, 4.36, 27.03], [4.9, 6.46, 26.62]], "relaxed_positions_A": [[-1.93, 7.77, 7.85], [-3.85, 6.64, 7.25], [-3.84, 5.44, 9.3], [5.76, 4.08, 9.39], [-1.92, 8.14, 11.32], [-3.84, 6.77, 11.28], [-3.84, 5.43, 13.22], [-1.92, 9.51, 13.22], [-1.92, 8.15, 15.14], [-3.84, 6.79, 15.14], [-3.84, 5.43, 17.06], [-1.92, 9.51, 17.06], [-1.92, 8.15, 18.98], [-3.84, 6.79, 18.98], [-3.88, 5.44, 20.91], [5.78, 4.13, 20.84], [-1.97, 8.1, 22.63], [-3.96, 6.9, 22.76], [-3.89, 5.63, 24.7], [-1.77, 9.15, 24.62], [1.92, 2.34, 7.85], [-0.01, 1.2, 7.25], [-0.0, 0.0, 9.3], [1.92, 4.08, 9.39], [1.92, 2.7, 11.32], [-0.0, 1.34, 11.28], [0.0, 0.0, 13.22], [1.92, 4.08, 13.22], [1.92, 2.72, 15.14], [0.0, 1.36, 15.14], [0.0, 0.0, 17.06], [1.92, 4.08, 17.06], [1.92, 2.72, 18.98], [0.0, 1.36, 18.98], [0.03, 0.05, 20.96], [1.89, 4.06, 20.92], [1.85, 2.88, 22.98], [0.01, 1.37, 22.97], [0.07, 10.59, 24.7], [1.81, 4.42, 25.0], [1.92, 7.77, 7.85], [-0.01, 6.64, 7.25], [-0.0, 5.44, 9.3], [-5.77, 4.08, 9.39], [1.92, 8.14, 11.32], [-0.0, 6.77, 11.28], [0.0, 5.43, 13.22], [1.92, 9.51, 13.22], [1.92, 8.15, 15.14], [0.0, 6.79, 15.14], [0.0, 5.43, 17.06], [1.92, 9.51, 17.06], [1.92, 8.15, 18.98], [0.0, 6.79, 18.98], [-0.01, 5.4, 20.86], [-5.77, 4.06, 20.92], [1.94, 8.05, 22.79], [-0.04, 6.8, 22.73], [-0.36, 5.61, 24.69], [2.12, 9.33, 24.77], [-1.93, 2.34, 7.85], [3.84, 6.64, 7.25], [3.84, 5.44, 9.3], [-1.92, 4.08, 9.39], [-1.92, 2.7, 11.32], [3.84, 6.77, 11.28], [3.84, 5.43, 13.22], [-1.92, 4.08, 13.22], [-1.92, 2.72, 15.14], [3.84, 6.79, 15.14], [3.84, 5.43, 17.06], [-1.92, 4.08, 17.06], [-1.92, 2.72, 18.98], [3.84, 6.79, 18.98], [3.82, 5.39, 20.87], [-1.94, 4.07, 20.9], [-1.97, 2.69, 22.8], [3.86, 6.69, 22.81], [4.46, 5.53, 24.74], [-2.13, 4.1, 24.64], [-1.8, 5.07, 37.57], [-4.14, 4.47, 37.19], [-2.69, 6.52, 37.25], [-2.02, 7.47, 35.57], [-1.83, 5.02, 35.21], [-0.39, 7.07, 34.89], [-3.54, 5.32, 33.51], [-2.09, 7.37, 33.17], [-1.93, 4.88, 32.82], [-1.26, 5.84, 31.45], [-3.65, 5.18, 31.13], [-2.2, 7.22, 30.78], [-2.8, 3.66, 29.42], [-1.34, 5.72, 29.09], [-3.73, 5.02, 28.7], [-3.02, 5.98, 27.21], [-2.81, 3.53, 27.08], [-1.37, 5.58, 26.75], [2.05, 7.79, 37.57], [-0.3, 7.19, 37.19], [1.15, 9.24, 37.25], [-5.86, 4.76, 35.57], [2.01, 7.74, 35.21], [-4.23, 4.35, 34.89], [0.3, 8.04, 33.51], [-5.93, 4.66, 33.17], [1.91, 7.6, 32.82], [2.59, 8.55, 31.45], [0.19, 7.9, 31.13], [-6.04, 4.5, 30.78], [1.03, 6.37, 29.39], [2.48, 8.42, 29.03], [0.08, 7.76, 28.7], [0.7, 8.7, 27.28], [0.94, 6.25, 27.09], [2.26, 8.28, 26.5], [-4.36, 6.88, 37.57], [0.98, 0.85, 37.19], [2.43, 2.9, 37.25], [3.1, 3.85, 35.57], [-4.39, 6.84, 35.21], [4.74, 3.44, 34.89], [1.58, 1.7, 33.51], [3.03, 3.75, 33.17], [-4.49, 6.7, 32.82], [-3.82, 7.65, 31.45], [1.46, 1.55, 31.13], [2.92, 3.59, 30.77], [-5.36, 5.45, 29.4], [-3.91, 7.47, 29.04], [1.37, 1.4, 28.71], [2.04, 2.29, 27.24], [-5.46, 5.32, 27.09], [-4.02, 7.33, 26.62], [-0.52, 9.6, 37.57], [4.82, 3.56, 37.19], [6.27, 5.62, 37.25], [-0.74, 1.13, 35.57], [-0.55, 9.55, 35.21], [0.89, 0.73, 34.89], [5.42, 4.41, 33.51], [-0.81, 1.03, 33.17], [-0.65, 9.41, 32.82], [0.02, 10.37, 31.45], [5.32, 4.26, 31.13], [-0.93, 0.88, 30.77], [-1.54, 8.18, 29.41], [-0.1, 10.23, 29.12], [5.19, 4.11, 28.73], [5.85, 5.09, 27.35], [-1.68, 8.1, 27.04], [-0.22, 10.13, 26.83], [0.76, 3.26, 37.57], [-1.58, 2.66, 37.19], [-0.13, 4.71, 37.25], [0.54, 5.66, 35.57], [0.73, 3.21, 35.21], [2.17, 5.26, 34.89], [-0.98, 3.51, 33.51], [0.47, 5.56, 33.17], [0.63, 3.07, 32.82], [1.31, 4.02, 31.45], [-1.08, 3.37, 31.14], [0.37, 5.41, 30.77], [-0.26, 1.82, 29.39], [1.21, 3.86, 29.05], [-1.19, 3.22, 28.73], [-0.49, 4.13, 27.3], [-0.35, 1.67, 27.12], [1.05, 3.59, 26.6], [4.61, 5.98, 37.57], [2.26, 5.38, 37.19], [3.71, 7.43, 37.25], [-3.3, 2.95, 35.57], [4.57, 5.93, 35.21], [-1.67, 2.54, 34.89], [2.86, 6.23, 33.51], [-3.37, 2.84, 33.17], [4.47, 5.79, 32.82], [5.15, 6.74, 31.45], [2.75, 6.07, 31.11], [-3.49, 2.69, 30.78], [3.58, 4.55, 29.4], [4.98, 6.59, 29.04], [2.64, 5.96, 28.68], [3.3, 6.96, 27.19], [3.44, 4.39, 27.08], [4.91, 6.45, 26.63]], "largest_force_eV_per_A": 0.027}, "run_times": ["structure search with the learned potential PET-MAD and D3 (188 atoms): 453 s on 16 vCPUs (AMD EPYC).", "r²SCAN+rVV10 potentials and edges of a bulk crystal in our DFT code (2 atoms): 3 s on 16 vCPUs (AMD EPYC).", "HSE06 band edges of a bulk crystal in our DFT code (2 atoms): 8 s on 16 vCPUs (Intel Xeon).", "r²SCAN+rVV10 relaxation of a slab in our DFT code, 3 runs (80 to 188 atoms): 25 to 407 s each on 16 vCPUs (AMD EPYC, Intel Xeon).", "r²SCAN+rVV10 single point of a slab in our DFT code, 3 runs (80 to 188 atoms): 59 to 316 s each on 16 vCPUs (AMD EPYC)."]}